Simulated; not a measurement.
{"formula": "Hf6VIr5", "space_group": "Cmmm", "property": "orbital make-up of the electronic states", "method": {"name": "r²SCAN, with Löwdin's projections of the states", "program": "our DFT code", "known_error": "In our tests on 61 crystals, our DFT code and VASP agreed within 0.05 eV on a centre and 1 point on a share nine times in ten, but another choice of orbitals often changes a share by 10 to 60% of itself, and typically moves a centre by 0.1 eV, or by 0.3 for an early metal's d and 0.7 for a metal's p."}, "notes": ["Our DFT code projects the states on free atoms' orbitals, made orthogonal by Löwdin's method, and our own script averages over energy, so counts and shares are approximate.", "A shell's centre is the mean energy of the middle 80% of its filled states, over all its element's atoms, and its marks are the means around their 10% and 90% points. Its count includes its share of the bonds, so a formally empty shell has one too.", "Energies are from the Fermi level, and states are counted down to −12 eV, or −17 for Hf 5d and V 3d. A shell may have gaps between its marks, so its centre is a mean and needn't be a level. Weight in a distant band can pull a mark far out, and the centre too.", "Densities of states are of both spins, and are converged to about 5%, except beside narrow peaks and in dips. Those at the Fermi level are averaged over about 0.1 eV, so beside a steep edge they take in its tail.", "The rest of the states lies in shells that aren't named, such as most elements' outer s, or in no orbital, as between the atoms. Most metals' empty p shells aren't projected on, so their neighbours' counts and shares take in part of that weight.", "These states are calculated without spin–orbit coupling, which would split Hf 5d and Ir 5d."], "caution": "The crystal's structure or ground state is in some doubt; see the notes after the results.", "values": {"filled_shells": {"Hf 5d": {"electrons_per_atom": 3.0, "centre_eV": -3.31, "lower_mark_eV": -5.6, "upper_mark_eV": -0.7}, "V 3d": {"electrons_per_atom": 4.1, "centre_eV": -0.92, "lower_mark_eV": -3.4, "upper_mark_eV": -0.2}, "Ir 5d": {"electrons_per_atom": 7.9, "centre_eV": -3.7, "lower_mark_eV": -5.3, "upper_mark_eV": -1.9}}, "states_at_the_fermi_level_per_eV_per_atom": 0.58, "mean_states_per_eV_per_atom_in_ranges_from_the_fermi_level": {"−1.5 to 0 eV": 0.61, "−0.3 to 0 eV": 0.64, "0 to 0.3 eV": 0.58, "0 to 1.5 eV": 0.88}, "shares_at_the_fermi_level_percent": {"Ir 5d": 39, "Hf 5d": 32, "V 3d": 14, "the rest": 15}, "states_at_the_fermi_level_per_eV_per_atom_of_its_element": {"Hf 5d": 0.37, "V 3d": 0.98, "Ir 5d": 0.54}}, "structure": {"cell": {"a": 4.548, "b": 13.662, "c": 6.666}, "sites": [["Hf", "4k", 0, 0, 0.2472], ["Hf", "8n", 0, 0.3342, 0.2486], ["V", "2b", 0.5, 0, 0], ["Ir", "2c", 0.5, 0, 0.5], ["Ir", "4i", 0, 0.1673, 0], ["Ir", "4j", 0, 0.168, 0.5]], "relaxed_in": "r²SCAN", "starting_structure": "a guess, made by putting other elements into a known structure and scaling its cell"}, "ground_state": {"method": "r²SCAN", "program": "our DFT code", "energy_above_hull_meV_per_atom": 73, "magnetic_order": "antiferromagnetic", "kind_of_order_is_decided_in_this_method": false}, "notes_on_the_results": {"notes": ["Within 1.5 eV of the Fermi level the density of states, per eV and atom and averaged over about 0.1 eV, is highest (1.22) at +1.35 eV. Within 1.5 eV of the Fermi level it is lowest (0.32) at −1.15 eV.", "The remaining notes are on the crystal's structure and ground state.", "The magnetic order is undecided, since the lowest states are too close to rank with confidence. Only some starts reach its moments, and DFT often gives such a metal moments that the real one lacks, so this one's may not be real."]}, "run_times": {"this_property": ["Our DFT code, r²SCAN single point with density of states (24 atoms, 144 k-points, 750-point k-mesh for the density of states, spin-polarised): 5.5 min on 16 vCPUs (AMD EPYC)."]}}